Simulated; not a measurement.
{"material": "P6/mmm MgB₂(10-10) on P-4m2 InGaAs₂(112) [zincblende (110)]", "family": "metals on semiconductors and insulators", "design": {"substrate": "InGaAs2", "film": "MgB2", "fit": 1}, "method": "One abrupt interface between two stoichiometric slabs in vacuum, at 0 K, with the film strained to the substrate. Indices are on the axes of each space group's standard setting. Each crystal was relaxed beforehand in r²SCAN+rVV10 in VASP. The learned potential PET-MAD ranked its faces and endings, and with D3 chose the arrangement, and but for magnetic metals and some other magnets set the film's thinning and inner displacements and each slab's far face, which DFT holds as they are. r²SCAN+rVV10 in our DFT code (PAW, 480 eV, dipole correction) relaxed up to 6 Å on each side of the interface, and the same atoms of each slab alone, for up to three pairs of endings. The values are those of the pair with the highest work of separation less the cost of its two cuts, which is the potential's less what the bare slabs gain in DFT. Band edges are those of the unstrained bulk crystals in HSE06, plus any spin–orbit shift from r²SCAN in VASP, lined up by the atoms' potentials in each slab's middle, and followed to the interface along any field there.", "check_against_measurements": {"summary": "The barriers were compared with published measurements on 249 pairs, whatever face was measured and with a pair's two barriers related by its measured gap, and were 0.45 eV off for electrons and 0.53 for holes (root mean square), with the largest misses on wide gaps. Their differences between two substrates under one metal beat predicting none, though for electrons only narrowly without the gaps of over 5 eV, but those between two metals on one substrate didn't: they were 0.44 eV off against 0.38, though 70% of those measured at 0.2 eV or more had the right sign. The works were compared with those of 62 pairs, mostly from liquid drops on ceramics or glass and then raised by 28% (the median by which the solid metals' calculated surface energies exceed their liquids' measured surface tensions), and were 0.76 J/m² too high on average, most of all on nitrides, SiC and diamond, and their differences were worse than predicting none (1.04 against 0.54 J/m²). The dipole is unchecked. Where two metals' barriers were calculated to differ by 0.65 eV or more, the measured difference was typically a third of that, so a ranking of metals is the calculation's, and may not hold in real contacts. The 25 electron barriers that were calculated at 0.6 eV or less, with 1.5 eV or more for holes, were 0.5 eV too low on average. About a fifth of the library was added after this comparison: most of its magnets, ordered alloys and semimetals, every crystal of over 24 atoms, and those with Pr, Nd or a noble gas. Eleven electron barriers with those metals, seven of them Cr's, were then 0.77 eV off, or 0.43 without Cr on BN, which was 2.2 eV too low. Three more were stopped unfinished.", "properties": {"electron barrier": {"bar": "missed, with an error in a change of substrate of 0.63 eV, against a bar of 0.40 and 1.31 for predicting no change", "least_change_taken_as_resolved": "0.65 eV"}, "hole barrier": {"bar": "missed, with an error in a change of substrate of 0.80 eV, against a bar of 0.40 and 1.71 for predicting no change", "least_change_taken_as_resolved": "0.8 eV"}}, "failed": {"a barrier's change between two metals on one substrate": "an error of 0.44 eV, against a bar of 0.40 and 0.38 for predicting no change", "work of separation": "an error in a change of 1.04 J/m², against a bar of 0.45 and 0.54 for predicting no change"}}, "known_limit": "Against measurements of liquid metals on crystals with a gap, this method's works of separation did worse than predicting no change. They are those of ideal, clean faces, and can be many times the measured ones, above all on diamond, SiC and nitrides.", "warnings": ["InGaAs₂ is a small ordered cell, which stands for a crystal whose mixed atoms are usually disordered. Its gap and band edges may differ from a random one's by a few tenths of an eV.", "Nothing tests how far the two crystals would react in time, or whether this interface could be grown. Other faces, endings or oxygen contents can give very different values."], "caution": "Some of these results are doubtful; see the notes after them.", "substrate": {"formula": "InGaAs2", "space_group": "P-4m2", "lattice_lengths_A": [4.129, 4.129, 5.929], "face": "(112)", "cells_in_the_ending": 1, "outer_planes_before_relaxing": "InGaAs₂, InGaAs₂ at 2.2 Å", "on_the_relaxed_bare_face": "each element's outermost atom lies at a depth of 0.0 Å for As, 0.7 Å for In and 0.8 Å for Ga", "hse06_gap_eV": 0.56, "r2scan_rvv10_gap_without_spin_orbit_coupling_eV": 0.33, "spin_orbit_coupling_included": true, "bare_ionisation_energy_eV": 5.04, "bare_electron_affinity_eV": 4.49}, "film": {"formula": "MgB2", "space_group": "P6/mmm", "lattice_lengths_A": [3.068, 3.068, 3.491], "face": "(10-10)", "cells_in_the_ending": 1, "outer_planes_before_relaxing": "B, B at 0.9 Å, Mg at 1.8 Å, B at 2.7 Å", "on_the_relaxed_bare_face": "each element's outermost atom lies at a depth of 0.0 Å for B and 1.5 Å for Mg", "note": "The lattice lengths are the unstrained crystal's, and the bare levels the strained film's.", "bare_work_function_eV": 4.63}, "fit": "9 cells of MgB₂(10-10) on 2 of InGaAs₂(112), with [1-211] along [20-1], in 97.2 Å² and 223 atoms; the film is strained by +3.9% and −3.0% in the plane and −0.2% along its normal", "values": {"electron_barrier_eV": -0.01, "hole_barrier_eV": 0.57, "work_of_separation_J_per_m2": 1.7, "shortest_distance_across_A": 2.03, "interface_dipole_eV": 0.15}, "standard_errors": {"electron_barrier_eV": 0.2, "hole_barrier_eV": 0.2, "interface_dipole_eV": 0.2}, "definitions": {"electron_barrier_eV": "The substrate's conduction edge less the Fermi level.", "hole_barrier_eV": "The Fermi level less the substrate's valence edge.", "work_of_separation_J_per_m2": "The energy to part the interface into two relaxed slabs, with the film still strained.", "shortest_distance_across_A": "The shortest distance between an atom of the substrate and one of the film.", "interface_dipole_eV": "How far joining raises the film's levels against the substrate's, from where a common vacuum level puts them.", "standard_errors": "Rough allowances for tied endings, a field in a slab, charge in r²SCAN's bands or a semimetal's gap on the k-mesh. They aren't statistical, and leave out the method's own error."}, "search": ["the learned potential PET-MAD, with D3's dispersion, relaxed 32 placings of 2 pairs of endings, and has a work of separation of 2.32 J/m² for this one", "InGaAs₂ ends, before relaxing and in one cell of its face, in InGaAs₂, InGaAs₂ at 2.2 Å", "MgB₂ ends, before relaxing and in one cell of its face, in B, B at 0.9 Å, Mg at 1.8 Å, B at 2.7 Å", "InGaAs₂'s indices are on its ordered cell's axes, and its (112) is the (110) face of its parent zincblende"], "other_endings": ["in the same DFT with MgB₂ ending in Mg, B at 0.9 Å, B at 1.8 Å, Mg at 2.7 Å, which ranks 0.53 J/m² behind: electron barrier −0.10 eV, hole barrier 0.66 eV, dipole −0.64 eV and work of separation 1.19 J/m², with a bare work function of 3.75 eV for MgB₂ and B–As nearest across (its joined cell's furthest atom, of As, moved 2.03 Å; less sure, for charge in r²SCAN's own bands, a negative barrier, a rearranged joined cell and the start of a reaction or of mixing)"], "bonding": "shortest distance across 2.03 Å (B–As, the film's atom first); contacts within 1.17 times their covalent radii and 0.7 Å of both atoms' shortest: B–As 8.2 per nm² at 2.03–2.13 Å, B–Ga 4.1 per nm² at 2.12–2.25 Å, B–In 4.1 per nm² at 2.29–2.37 Å", "structure": {"cell_A": [[5.839, 8.321, 0.0], [-5.839, 8.321, 0.0], [0.0, 0.0, 48.0]], "symbols": "As In Ga As As In Ga As As In Ga As As In Ga As As In Ga As As In Ga As As In Ga As As In Ga As As In Ga As As In Ga As As In Ga As As In Ga As As In Ga As As In Ga As As In Ga As As In Ga As As In Ga As As In Ga As As In Ga As As In Ga As As In Ga As As In Ga As Mg B B Mg B B Mg B B Mg B B Mg B B Mg B B Mg B B Mg B B Mg B B Mg B B Mg B B Mg B B Mg B B Mg B B Mg B B Mg B B Mg B B Mg B B Mg B B Mg B B Mg B B Mg B B Mg B B Mg B B Mg B B Mg B B Mg B B Mg B B Mg B B Mg B B Mg B B Mg B B Mg B B Mg B B Mg B B Mg B B Mg B B Mg B B Mg B B Mg B B Mg B B Mg B B Mg B B Mg B B Mg B B", "substrate_atoms": 88, "positions_from_the_learned_potential_A": [[-1.53, 10.0, 6.64], [-0.41, 3.92, 7.38], [5.42, 8.0, 7.45], [4.08, 6.08, 6.8], [1.47, 7.96, 8.98], [-2.9, 10.12, 8.92], [2.93, 5.97, 8.99], [1.48, 3.97, 9.15], [-1.47, 14.24, 11.03], [-0.02, 8.09, 11.15], [-0.02, 3.9, 11.15], [-1.51, 10.24, 11.18], [1.46, 3.85, 13.12], [2.92, 6.02, 13.21], [-2.92, 10.18, 13.21], [1.46, 8.18, 13.29], [-1.46, 10.13, 15.2], [-0.0, 12.29, 15.29], [-0.0, 8.13, 15.29], [-1.46, 14.46, 15.37], [1.46, 8.08, 17.28], [-2.92, 10.24, 17.37], [2.92, 6.08, 17.37], [1.46, 4.09, 17.45], [-1.46, 14.35, 19.36], [0.0, 8.19, 19.45], [-0.0, 12.35, 19.45], [-1.46, 10.36, 19.53], [1.46, 3.98, 21.44], [2.92, 6.15, 21.53], [-2.92, 10.31, 21.53], [1.46, 8.31, 21.61], [-1.58, 10.25, 23.61], [0.07, 4.13, 23.67], [-0.12, 8.29, 23.49], [-1.41, 14.56, 23.7], [1.35, 8.15, 25.4], [-2.85, 10.36, 25.98], [2.78, 6.2, 25.48], [1.32, 4.12, 26.09], [2.78, 5.53, 27.89], [0.11, 16.05, 27.89], [-0.26, 3.4, 28.04], [-1.1, 11.07, 27.86], [4.31, 10.0, 6.64], [-0.41, 12.24, 7.38], [-0.42, 8.0, 7.45], [-1.76, 6.08, 6.8], [-4.37, 7.96, 8.98], [2.94, 10.12, 8.92], [-2.91, 5.97, 8.99], [1.48, 12.29, 9.15], [-1.47, 5.92, 11.03], [-0.02, 16.42, 11.15], [-0.02, 12.22, 11.15], [4.33, 10.24, 11.18], [1.46, 12.17, 13.12], [-2.92, 6.02, 13.21], [2.92, 10.18, 13.21], [-4.38, 8.18, 13.29], [4.38, 10.13, 15.2], [-0.0, 3.97, 15.29], [-0.0, 16.45, 15.29], [-1.46, 6.13, 15.37], [-4.38, 8.08, 17.28], [2.92, 10.24, 17.37], [-2.92, 6.08, 17.37], [1.46, 12.41, 17.45], [-1.46, 6.03, 19.36], [-0.0, 16.52, 19.45], [-0.0, 4.03, 19.45], [4.38, 10.36, 19.53], [1.46, 12.3, 21.44], [-2.92, 6.15, 21.53], [2.92, 10.31, 21.53], [-4.38, 8.31, 21.61], [4.46, 10.26, 23.49], [-0.04, 12.35, 23.58], [-5.79, 8.27, 23.64], [-1.43, 6.26, 23.66], [-4.37, 8.21, 25.68], [2.82, 10.27, 25.46], [-2.89, 6.22, 25.62], [1.59, 12.56, 25.58], [-1.82, 6.48, 27.79], [0.31, 8.0, 27.77], [0.92, 12.57, 27.92], [3.57, 10.28, 27.93], [0.69, 8.22, 41.36], [-1.58, 8.68, 40.43], [-0.28, 9.6, 39.65], [-0.61, 7.29, 38.71], [-0.28, 9.6, 37.86], [1.02, 10.53, 36.99], [0.69, 8.22, 36.11], [-1.58, 8.68, 35.23], [-0.28, 9.6, 34.34], [-0.6, 7.3, 33.48], [-0.29, 9.6, 32.6], [1.01, 10.53, 31.73], [0.7, 8.23, 30.83], [-1.62, 8.68, 29.98], [-0.38, 9.68, 29.21], [-1.25, 10.99, 41.36], [-3.53, 11.46, 40.43], [-2.23, 12.38, 39.65], [-2.55, 10.07, 38.71], [-2.23, 12.38, 37.86], [-0.93, 13.3, 36.99], [-1.25, 10.99, 36.11], [-3.53, 11.45, 35.23], [-2.23, 12.38, 34.34], [-2.55, 10.06, 33.48], [-2.23, 12.37, 32.6], [-0.94, 13.3, 31.73], [-1.28, 10.99, 30.87], [-3.55, 11.42, 29.92], [-2.23, 12.36, 29.09], [2.64, 5.45, 41.36], [0.36, 5.91, 40.43], [1.66, 6.83, 39.65], [1.34, 4.52, 38.71], [1.66, 6.83, 37.86], [2.96, 7.76, 36.99], [2.64, 5.44, 36.11], [0.37, 5.9, 35.23], [1.66, 6.83, 34.34], [1.34, 4.52, 33.48], [1.67, 6.84, 32.59], [2.97, 7.75, 31.69], [2.64, 5.42, 30.89], [0.37, 5.89, 29.96], [1.73, 6.71, 29.18], [-1.9, 6.37, 41.36], [-4.18, 6.83, 40.43], [-2.88, 7.75, 39.65], [-3.2, 5.45, 38.71], [-2.88, 7.76, 37.86], [-1.58, 8.68, 36.99], [-1.9, 6.37, 36.11], [-4.17, 6.83, 35.23], [-2.88, 7.75, 34.34], [-3.21, 5.44, 33.48], [-2.9, 7.76, 32.61], [-1.59, 8.68, 31.73], [-1.89, 6.35, 30.94], [-4.18, 6.81, 29.93], [-2.8, 7.61, 29.2], [-3.85, 9.14, 41.36], [-0.28, 1.28, 40.43], [1.01, 2.21, 39.65], [-5.15, 8.22, 38.71], [1.01, 2.21, 37.86], [-3.53, 11.45, 36.99], [-3.85, 9.14, 36.11], [-0.28, 1.28, 35.23], [1.01, 2.21, 34.34], [-5.15, 8.21, 33.49], [1.02, 2.19, 32.6], [-3.53, 11.44, 31.71], [-3.83, 9.12, 30.81], [-0.23, 1.27, 29.94], [1.0, 2.24, 29.28], [0.04, 3.6, 41.36], [-2.23, 4.06, 40.43], [-0.93, 4.98, 39.65], [-1.26, 2.67, 38.71], [-0.93, 4.98, 37.86], [0.37, 5.91, 36.99], [0.04, 3.6, 36.11], [-2.23, 4.06, 35.23], [-0.93, 4.98, 34.34], [-1.25, 2.66, 33.48], [-0.93, 4.99, 32.62], [0.38, 5.92, 31.72], [0.02, 3.64, 30.9], [-2.27, 4.1, 29.98], [-1.02, 5.07, 29.16], [3.29, 10.07, 41.36], [1.01, 10.53, 40.43], [2.31, 11.45, 39.65], [1.99, 9.14, 38.71], [2.31, 11.45, 37.86], [-2.23, 4.06, 36.99], [3.29, 10.07, 36.11], [1.02, 10.53, 35.23], [2.31, 11.45, 34.34], [1.99, 9.14, 33.47], [2.31, 11.45, 32.61], [-2.23, 4.05, 31.73], [3.28, 10.07, 30.88], [1.01, 10.51, 29.96], [2.33, 11.4, 29.18], [1.34, 12.84, 41.36], [-0.93, 13.3, 40.43], [0.37, 14.23, 39.65], [0.04, 11.92, 38.71], [0.37, 14.23, 37.86], [-4.17, 6.83, 36.99], [1.34, 12.84, 36.11], [-0.93, 13.3, 35.23], [0.37, 14.23, 34.34], [0.04, 11.91, 33.48], [0.36, 14.23, 32.6], [-4.2, 6.86, 31.73], [1.36, 12.83, 30.86], [-0.92, 13.35, 29.97], [0.39, 14.16, 29.22], [-0.61, 15.62, 41.36], [2.96, 7.76, 40.43], [4.26, 8.68, 39.65], [3.93, 6.37, 38.71], [4.26, 8.68, 37.86], [-0.28, 1.28, 36.99], [-0.61, 15.62, 36.11], [2.96, 7.75, 35.23], [4.26, 8.68, 34.34], [3.93, 6.37, 33.48], [4.27, 8.68, 32.59], [-0.25, 1.26, 31.74], [-0.61, 15.6, 30.85], [2.99, 7.74, 29.91], [4.23, 8.75, 29.14]], "relaxed_positions_A": [[-1.53, 10.0, 6.64], [-0.41, 3.92, 7.38], [5.42, 8.0, 7.45], [4.08, 6.08, 6.8], [1.47, 7.96, 8.98], [-2.9, 10.12, 8.92], [2.93, 5.97, 8.99], [1.48, 3.97, 9.15], [-1.47, 14.24, 11.03], [-0.02, 8.09, 11.15], [-0.02, 3.9, 11.15], [-1.51, 10.24, 11.18], [1.46, 3.85, 13.12], [2.92, 6.02, 13.21], [-2.92, 10.18, 13.21], [1.46, 8.18, 13.29], [-1.46, 10.13, 15.2], [0.0, 12.29, 15.29], [0.0, 8.13, 15.29], [-1.46, 14.46, 15.37], [1.46, 8.08, 17.28], [-2.92, 10.24, 17.37], [2.92, 6.08, 17.37], [1.46, 4.09, 17.45], [-1.46, 14.35, 19.36], [0.0, 8.19, 19.45], [0.0, 12.35, 19.45], [-1.46, 10.36, 19.53], [1.46, 3.98, 21.44], [2.92, 6.15, 21.53], [-2.92, 10.31, 21.53], [1.46, 8.31, 21.61], [-1.59, 10.24, 23.6], [0.07, 4.11, 23.68], [-0.12, 8.27, 23.48], [-1.41, 14.56, 23.68], [1.36, 8.16, 25.39], [-2.86, 10.35, 25.97], [2.81, 6.22, 25.51], [1.33, 4.12, 26.07], [2.8, 5.57, 27.94], [-0.01, 15.9, 27.8], [-0.25, 3.46, 28.05], [-1.11, 11.05, 27.86], [4.31, 10.0, 6.64], [-0.41, 12.24, 7.38], [-0.42, 8.0, 7.45], [-1.76, 6.08, 6.8], [-4.37, 7.96, 8.98], [2.94, 10.12, 8.92], [-2.91, 5.97, 8.99], [1.48, 12.29, 9.15], [-1.47, 5.92, 11.03], [-0.02, 16.42, 11.15], [-0.02, 12.22, 11.15], [4.33, 10.24, 11.18], [1.46, 12.17, 13.12], [-2.92, 6.02, 13.21], [2.92, 10.18, 13.21], [-4.38, 8.18, 13.29], [4.38, 10.13, 15.2], [0.0, 3.97, 15.29], [0.0, 16.45, 15.29], [-1.46, 6.13, 15.37], [-4.38, 8.08, 17.28], [2.92, 10.24, 17.37], [-2.92, 6.08, 17.37], [1.46, 12.41, 17.45], [-1.46, 6.03, 19.36], [0.0, 16.52, 19.45], [0.0, 4.03, 19.45], [4.38, 10.36, 19.53], [1.46, 12.3, 21.44], [-2.92, 6.15, 21.53], [2.92, 10.31, 21.53], [-4.38, 8.31, 21.61], [4.47, 10.24, 23.45], [-0.04, 12.33, 23.58], [-5.79, 8.26, 23.63], [-1.43, 6.24, 23.65], [-4.41, 8.2, 25.68], [2.84, 10.27, 25.44], [-2.9, 6.24, 25.61], [1.61, 12.55, 25.56], [-1.8, 6.49, 27.79], [0.34, 8.01, 27.76], [0.91, 12.58, 27.88], [3.6, 10.29, 27.9], [0.7, 8.22, 41.42], [-1.58, 8.68, 40.49], [-0.28, 9.6, 39.71], [-0.6, 7.29, 38.78], [-0.28, 9.6, 37.92], [1.02, 10.53, 37.06], [0.7, 8.22, 36.18], [-1.58, 8.68, 35.3], [-0.28, 9.6, 34.41], [-0.6, 7.29, 33.53], [-0.29, 9.6, 32.62], [1.02, 10.53, 31.77], [0.7, 8.22, 30.82], [-1.62, 8.67, 29.97], [-0.37, 9.68, 29.22], [-1.25, 10.99, 41.42], [-3.53, 11.45, 40.49], [-2.23, 12.38, 39.71], [-2.55, 10.07, 38.78], [-2.23, 12.38, 37.92], [-0.93, 13.3, 37.06], [-1.25, 10.99, 36.18], [-3.52, 11.45, 35.3], [-2.23, 12.38, 34.41], [-2.55, 10.06, 33.53], [-2.23, 12.38, 32.63], [-0.95, 13.3, 31.76], [-1.28, 11.0, 30.89], [-3.56, 11.44, 29.92], [-2.23, 12.35, 29.1], [2.64, 5.44, 41.42], [0.37, 5.9, 40.49], [1.67, 6.83, 39.71], [1.34, 4.52, 38.78], [1.67, 6.83, 37.92], [2.96, 7.75, 37.06], [2.64, 5.44, 36.18], [0.37, 5.9, 35.3], [1.67, 6.83, 34.41], [1.35, 4.52, 33.54], [1.68, 6.83, 32.63], [2.96, 7.76, 31.73], [2.65, 5.42, 30.9], [0.38, 5.89, 29.99], [1.72, 6.73, 29.21], [-1.9, 6.37, 41.42], [-4.17, 6.83, 40.49], [-2.88, 7.75, 39.71], [-3.2, 5.44, 38.78], [-2.87, 7.75, 37.92], [-1.58, 8.68, 37.06], [-1.9, 6.37, 36.18], [-4.17, 6.83, 35.3], [-2.87, 7.75, 34.41], [-3.21, 5.44, 33.53], [-2.88, 7.75, 32.63], [-1.58, 8.67, 31.77], [-1.88, 6.34, 30.95], [-4.17, 6.81, 29.93], [-2.8, 7.63, 29.23], [-3.85, 9.14, 41.42], [-0.28, 1.28, 40.49], [1.02, 2.2, 39.71], [-5.15, 8.22, 38.78], [1.02, 2.2, 37.92], [-3.52, 11.45, 37.06], [-3.85, 9.14, 36.18], [-0.28, 1.28, 35.3], [1.02, 2.2, 34.41], [-5.14, 8.21, 33.53], [1.02, 2.2, 32.62], [-3.54, 11.45, 31.77], [-3.83, 9.09, 30.83], [-0.23, 1.27, 29.91], [1.01, 2.24, 29.35], [0.05, 3.59, 41.42], [-2.23, 4.06, 40.49], [-0.93, 4.98, 39.71], [-1.25, 2.67, 38.78], [-0.93, 4.98, 37.92], [0.37, 5.9, 37.06], [0.05, 3.59, 36.18], [-2.23, 4.05, 35.3], [-0.93, 4.98, 34.41], [-1.26, 2.66, 33.53], [-0.93, 4.98, 32.65], [0.39, 5.9, 31.77], [0.01, 3.66, 30.92], [-2.27, 4.1, 29.97], [-1.0, 5.1, 29.19], [3.29, 10.07, 41.42], [1.02, 10.53, 40.49], [2.31, 11.45, 39.71], [1.99, 9.14, 38.78], [2.32, 11.45, 37.92], [-2.23, 4.05, 37.06], [3.29, 10.06, 36.18], [1.02, 10.52, 35.3], [2.32, 11.45, 34.41], [1.99, 9.13, 33.52], [2.31, 11.44, 32.63], [-2.22, 4.05, 31.77], [3.28, 10.07, 30.88], [1.01, 10.5, 29.95], [2.34, 11.42, 29.17], [1.34, 12.84, 41.42], [-0.93, 13.3, 40.49], [0.37, 14.22, 39.71], [0.04, 11.91, 38.78], [0.37, 14.22, 37.92], [-4.17, 6.83, 37.06], [1.34, 12.84, 36.18], [-0.93, 13.3, 35.3], [0.37, 14.22, 34.41], [0.04, 11.91, 33.52], [0.37, 14.22, 32.62], [-4.19, 6.84, 31.77], [1.35, 12.82, 30.86], [-0.93, 13.33, 29.99], [0.39, 14.14, 29.22], [-0.6, 15.61, 41.42], [2.96, 7.75, 40.49], [4.26, 8.68, 39.71], [3.94, 6.37, 38.78], [4.26, 8.68, 37.92], [-0.28, 1.28, 37.06], [-0.6, 15.61, 36.18], [2.96, 7.75, 35.3], [4.26, 8.68, 34.41], [3.94, 6.37, 33.53], [4.26, 8.68, 32.6], [-0.25, 1.29, 31.77], [-0.61, 15.6, 30.85], [2.98, 7.75, 29.89], [4.26, 8.74, 29.13]], "largest_force_eV_per_A": 0.046}, "notes_on_the_results": {"warnings": ["The Fermi level has reached r²SCAN's own conduction band, whose carriers hold it back, so the barriers are less sure. The edges are read just behind the relaxed atoms.", "A negative barrier's size isn't reliable, since the edges were corrected after the charge had settled, and the k-mesh misses the band's extremum. It means that there is little or no barrier, and that the other is about the gap.", "The joined cell has rearranged, moving an atom of As in InGaAs₂ by 1.7 Å, and another search could end elsewhere.", "The crystals have begun to react or mix, and the values include that. These atoms have lost at least half of their shortest bonds to their own crystal, and are bonded to the other: 1 As of InGaAs₂ (from Ga to B) and 1 In of InGaAs₂ (from As to B)."]}, "run_times": ["structure search with the learned potential PET-MAD and D3 (223 atoms): 448 s on 16 vCPUs (Intel Xeon).", "r²SCAN+rVV10 potentials and edges of a bulk crystal in our DFT code (4 atoms): 6 s on 16 vCPUs (AMD EPYC).", "HSE06 band edges of a bulk crystal in our DFT code (4 atoms): 7 s on 16 vCPUs (AMD EPYC).", "r²SCAN+rVV10 relaxation of a slab in our DFT code, 5 runs (88 to 223 atoms): 97 to 794 s each on 16 vCPUs (AMD EPYC, Intel Xeon).", "r²SCAN+rVV10 single point of a slab in our DFT code, 5 runs (88 to 223 atoms): 104 to 1,151 s each on 16 vCPUs (Intel Xeon)."]}